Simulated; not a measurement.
{"formula": "TiIr2", "space_group": "Cmmm", "property": "Bader charges", "method": {"name": "r²SCAN, with Bader's analysis of the density", "program": "our DFT code", "known_error": "In our tests on over 100 crystals, our DFT code's and VASP's mean charges of an element differed by 0.01 e in the median, and by about 0.3 e at most, in perchlorates, where our DFT code's match a calculation with all the electrons."}, "notes": ["Sites are numbered by element in the order of the structure's list, and are given only where an element's atoms differ by 0.05 e or more.", "A Bader charge is not an oxidation state: in a salt it's usually smaller, and in an alloy it also counts how the atoms share the space.", "Our own script averages the atoms' charges, and gives any maximum of the density on a bond between two like atoms of a non-metal or metalloid to those atoms.", "Electrons between the atoms, as in an electride, count as an atom's unless the density has a maximum there.", "The values leave out spin–orbit coupling."], "values": {"mean_charges_e": {"Ti": 1.58, "Ir": -0.79}, "charges_of_unlike_sites_e": {"Ir1": -0.57, "Ir2": -0.63, "Ir3": -0.98}, "mean_basin_volumes_Å3": {"Ti": 8.7, "Ir": 17.4}}, "structure": {"cell": {"a": 3.867, "b": 11.888, "c": 3.788}, "sites": [["Ti", "4i", 0, 0.3441, 0], ["Ir", "2a", 0, 0, 0], ["Ir", "2c", 0.5, 0, 0.5], ["Ir", "4j", 0, 0.1658, 0.5]], "relaxed_in": "r²SCAN", "starting_structure": "a guess, made by putting other elements into another crystal's structure, and relaxing or resizing it with learned potentials"}, "ground_state": {"method": "r²SCAN", "program": "our DFT code", "energy_above_hull_meV_per_atom": 1, "magnetic_order": "none"}, "run_times": {"this_property": ["Our DFT code, r²SCAN single point with Bader charges (6 atoms, 972 k-points): 24 s on 4 vCPUs (AMD EPYC)."]}}